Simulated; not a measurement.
{"property": "segregation of a dopant, solute or vacancy to a planar fault", "host": "GaP", "host_structure": "zinc-blende", "fault": "coherent twin boundary on (1 1 1)", "guest": "Mn on a site of Ga, at a charge of −1", "series": ["Guests on sites of Ga at the coherent twin boundary on (1 1 1) in zinc-blende GaP"], "definition": "A segregation energy is that of the cell with the guest at a site, less that with it at the reference, 8.3 Å from the fault's middle. A negative one means that the fault binds the guest. The twin is a rotated one, which keeps the crystal's polarity. The cell has a uniform background of opposite charge, and no free carriers. The record is for this charge alone, which needn't be the stable one. The fault is polar: in r²SCAN an electron's potential energy steps by −0.005 eV across it, as the height rises towards the cation face. So a negative guest lies 0.005 eV higher anywhere below the fault, until free carriers screen the step. Its energies are shifted to count from the crystal on the other side, with the repeated cell's own field taken out. Every method takes r²SCAN's step, so they agree more than they otherwise would.", "method": "r²SCAN in our DFT code, with plane waves and PAW, in a fixed periodic cell of 288 sites, in which the faults lie 19 Å apart and the guest 13.4 Å from its images. The learned potential PET-MAD, which knows no charge, relaxed 24 starts, with the guest or its neighbours pushed off each site. r²SCAN relaxed every atom, from each ideal site, shaken and without symmetry. The plane waves faded out smoothly about a cutoff of 480 eV, with Gaussian smearing of 0.01 eV, and energies are taken to zero width. The k-mesh was 2×2×1, shifted off Γ. Our DFT code's search for lower electronic states ran on each final structure, and included magnetic ones. HSE06 and PBEsol repeated the main sites as single points on r²SCAN's structures, at 360 and 360 eV. The structures were scaled by 0.998 for PBEsol, which brings the pure host to that functional's own volume. There is no spin–orbit coupling, and no vibration or temperature. Neighbours are listed out to 2.88 Å, or to 1.22 times the nearest one's distance if that is more.", "known_errors": "No segregation energy has been checked against a measurement. Wider or longer cells moved ten guests' energies by 0.003 eV (3%) on average, and at most by 0.019. A search with about three times the starts, and harder shakes, changed one of 32 cases drawn at random by over 0.01 eV: an interstitial H, by 0.08. None of those guests had a lone pair.", "segregation_energy_on_the_site_nearest_the_fault's_middle_eV": {"r2SCAN": -0.019, "HSE06": -0.02, "PBEsol": -0.014}, "agreement": "The methods agree on the sign. They span 0.006, or 34% of their mean size.", "sites": [{"height_ang": -1.19, "segregation_energy_eV": {"r2SCAN": -0.019, "HSE06": -0.02, "PBEsol": -0.014}, "r2SCAN": {"without_the_guest": {"stacking": "hexagonal", "neighbours_ang": "3 P at 2.363, 1 P at 2.373", "bader_charge_e": 0.92}, "neighbours_ang": "4 P at 2.402", "move_off_the_site_ang": 0.01, "bader_charge_e": 1.01, "moment_muB": 4.26, "gap_on_a_mesh_that_misses_the_band_edges_eV": 1.42}}, {"height_ang": 1.98, "segregation_energy_eV": {"r2SCAN": 0.002, "HSE06": -0.005, "PBEsol": 0.011}, "r2SCAN": {"without_the_guest": {"stacking": "cubic", "neighbours_ang": "4 P at 2.361", "bader_charge_e": 0.93}, "neighbours_ang": "4 P at 2.402", "move_off_the_site_ang": 0.01, "bader_charge_e": 1.02, "moment_muB": 4.26, "gap_on_a_mesh_that_misses_the_band_edges_eV": 1.41}}, {"height_ang": -4.34, "segregation_energy_eV": {"r2SCAN": 0.005}, "r2SCAN": {"without_the_guest": {"stacking": "cubic", "neighbours_ang": "4 P at 2.361", "bader_charge_e": 0.92}, "neighbours_ang": "4 P at 2.397", "move_off_the_site_ang": 0.01, "bader_charge_e": 1.01, "moment_muB": 4.25, "gap_on_a_mesh_that_misses_the_band_edges_eV": 1.44}}, {"height_ang": 5.12, "segregation_energy_eV": {"r2SCAN": 0.003}, "r2SCAN": {"without_the_guest": {"stacking": "cubic", "neighbours_ang": "4 P at 2.361", "bader_charge_e": 0.92}, "neighbours_ang": "4 P at 2.397", "move_off_the_site_ang": 0.0, "bader_charge_e": 1.01, "moment_muB": 4.26, "gap_on_a_mesh_that_misses_the_band_edges_eV": 1.44}}, {"height_ang": -7.49, "segregation_energy_eV": {"r2SCAN": 0.005}, "r2SCAN": {"without_the_guest": {"stacking": "cubic", "neighbours_ang": "4 P at 2.361", "bader_charge_e": 0.92}, "neighbours_ang": "4 P at 2.398", "move_off_the_site_ang": 0.0, "bader_charge_e": 1.01, "moment_muB": 4.26, "gap_on_a_mesh_that_misses_the_band_edges_eV": 1.46}}, {"height_ang": 8.27, "role": "the reference", "stands_at_eV": 0.0, "r2SCAN": {"without_the_guest": {"stacking": "cubic", "neighbours_ang": "4 P at 2.361", "bader_charge_e": 0.92}, "neighbours_ang": "4 P at 2.397", "move_off_the_site_ang": 0.0, "bader_charge_e": 1.01, "moment_muB": 4.26, "gap_on_a_mesh_that_misses_the_band_edges_eV": 1.46}}], "clean_fault_r2SCAN": {"energy_mJ_per_m2": 21.0, "expansion_along_the_normal_ang": 0.016, "volume_for_each_site_ang3": 20.27}, "perfect_crystal_r2SCAN": {"space_group": "F-43m (216)", "unstrained_cell_to_which_the_indices_refer": {"a_ang": 5.452, "b_ang": 5.452, "c_ang": 5.452, "alpha": 90.0, "beta": 90.0, "gamma": 90.0}, "bulk_modulus_at_fixed_shape_and_sites_GPa": 88, "unstrained_gap_eV": 1.85}, "structures_r2SCAN": {"about": "The atoms are those nearest the guest, in Å from it, with z along the fault's normal.", "cell_ang": [[11.565, -6.677, 0.0], [0.0, 13.355, 0.0], [0.0, 0.0, 37.804]], "at_a_height_of_-1.19_ang": ["Mn 0.000 0.000 0.000", "P 1.954 1.128 -0.818", "P 0.000 -2.257 -0.818", "P -1.954 1.129 -0.818", "P 0.000 0.000 2.404", "Ga -3.852 0.024 -0.032", "Ga 1.947 3.325 -0.032", "Ga 3.853 0.024 -0.032", "Ga -1.906 -3.348 -0.031", "Ga 1.906 -3.348 -0.032", "Ga -1.946 3.325 -0.032", "Ga 1.911 1.104 3.160", "Ga 0.000 -2.207 3.160", "Ga -1.911 1.104 3.160", "Ga 1.945 1.123 -3.148", "Ga 0.000 -2.245 -3.148", "Ga -1.944 1.123 -3.148"], "at_the_reference": ["Mn 0.000 0.000 0.000", "P 1.956 1.129 -0.801", "P 0.000 -2.259 -0.801", "P -1.956 1.129 -0.801", "P 0.000 0.000 2.400", "Ga -1.910 -1.103 3.154", "Ga 1.910 -1.103 3.154", "Ga 0.000 2.206 3.154", "Ga 1.945 1.122 -3.131", "Ga 1.945 3.325 -0.019", "Ga 3.853 0.022 -0.019", "Ga -1.907 -3.348 -0.019", "Ga 0.000 -2.246 -3.131", "Ga 1.907 -3.348 -0.019", "Ga -3.853 0.022 -0.019", "Ga -1.945 1.122 -3.131", "Ga -1.945 3.325 -0.019"]}, "notes_on_the_results": {"doubts": ["r²SCAN in VASP gave no result, as its run crashed, or ran out of time or memory."]}, "run_times": ["r²SCAN relaxation of the perfect crystal, in our DFT code (2 atoms): 7 s on 8 vCPUs (AMD EPYC).", "r²SCAN relaxation of a fault, with single points of it and of the perfect crystal, in our DFT code, 2 runs (24 to 44 atoms): 43 to 170 s each on 16 vCPUs (AMD EPYC).", "a search of a guest's sites and forms on the learned potential PET-MAD (288 atoms): 113 s on 16 vCPUs (Intel Xeon).", "r²SCAN runs of the wide cell without a guest, in our DFT code, 2 runs (288 atoms): 87 to 214 s each on 16 vCPUs (AMD EPYC).", "r²SCAN relaxation and single point of a guest at one site, in our DFT code, 6 runs (288 atoms): 1,253 to 1,712 s each on 32 vCPUs (AMD EPYC, Intel Xeon).", "HSE06 single points on r²SCAN's structures, in our DFT code (288 atoms): 253 s on one H100.", "PBEsol search for the perfect crystal's volume, in our DFT code (2 atoms): 5 s on 8 vCPUs (AMD EPYC).", "PBEsol single points on r²SCAN's structures, in our DFT code, 3 runs (288 atoms): 770 to 808 s each on 16 vCPUs (AMD EPYC)."]}